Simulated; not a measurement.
{"film": "amorphous In–Ga oxide (In:Ga = 3:1)", "defect": "an oxygen vacancy", "series": "Oxygen vacancies in amorphous In–Ga oxide (In:Ga = 3:1), from site to site", "method": "Plane-wave PAW DFT in our DFT code, at the one k-point (¼, ¼, ¼) and at the film's own fixed lattice. r²SCAN found the structures, with the middle of a smooth cutoff at 330 eV in the searches and then at 540 eV. HSE06, DD-PBE0 and HISS are single points at those structures, at 510 eV. DD-PBE0 has 1/ε∞ = 0.255 of exact exchange, by the film's calculated ε∞, and HISS is a double range-separated hybrid. An even number of electrons was relaxed without spin, and then tested for a lower magnetic state in r²SCAN, but in the hybrids only at saddles with a narrow gap. \"HSE06, relaxed\" is no single point, but has each structure converged again in HSE06. At each charge DFT relaxed starting structures about the site, and for a full shell that stayed there a learned potential proposed more. The lowest form at the site was taken, which needn't be the lowest in the cell. Where hops were searched, it then settled, step by step, into any lower minimum that it reaches with its electrons kept, either over less than 0.2 eV or, if that minimum is no hop away, by a way no higher than its lowest hop. Values are for the settled form unless they say otherwise. A vacancy lies at that O site of the perfect film which is left over when all O are matched to those by the least movement, so it can move while trapped electrons stay on some of the same metals. An ionised one often settles at another site, and its main level then includes that move. Annealing, which wasn't done, would let an ionised one find lower sites and the glass close up further about it, and so raise its levels. A hop moves an O or H by over 1.5 Å to another site, or changes what an H is bonded to. It keeps any trapped electrons at every minimum and saddle on its way, and in r²SCAN has a barrier back of at least 0.15 eV. Its barrier is r²SCAN's highest saddle over the start, with no zero-point energy or correction for images. Where it has several, those within 0.1 eV of that one were tested too, and some lower ones, as where its prefactor is large. Its rate adds the waiting time over any of them that lengthens the wait by a quarter or more in some method. An untested one may still be the slowest. A rate is along that one way, and counts no time in any minimum but the start. A hop's end may fall further. A single hop may be undone, so these aren't the activation energies of diffusion. Climbing-image nudged elastic bands (NEBs) ran towards the likeliest neighbouring minima. A saddle was sought at each hump, and any that converged was relaxed down both sides, until saddles, or NEBs with no hump, joined the two ends, or a few rounds had run. The lowest hops found are given, with each sort of end in turn. Rates are from harmonic transition-state theory with quantum modes and no thermal expansion, times Skodje and Truhlar's tunnelling factor for a parabolic barrier. A prefactor is one saddle's rate divided by exp(−barrier/kT), so it includes the zero-point energy, which the barrier leaves out. Every method's rate has r²SCAN's prefactor, in which any other mode within 15 cm⁻¹ of zero counts as 15. The modes are the whole cell's, at the lower cutoff. Structures and charges are r²SCAN's. In, Ga and Zn count as bonded to O within 2.65, 2.35 and 2.5 Å, and to H within 2.45, 2.2 and 2.25. A bond to O is broken or made if it passes that by 0.15 Å on both sides. Coordinates are in Å from the O, the vacant site, the H or the middle of two H.", "film's_making": "The film is modelled by 8 cubic, periodic and stoichiometric cells of 180 atoms, with no surface and no hydrogen of their own. A learned potential cooled each from a melt, at 10 K/ps from 1,900 to 700 K, at no pressure. r²SCAN relaxed the cells to zero pressure, though a cube keeps a shear stress of about 1 GPa, and aged them: it put a vacancy (neutral, and +2) or a proton at each O, or a hydride beside each metal atom, relaxed, undid that and relaxed again, and kept any form that was over 0.04 eV lower with no O–O or metal–metal bond. A wider search can still find lower ones. A sputtered or ALD film isn't made so, and its structure may differ.", "known_errors": "At 34 sites r²SCAN's search was repeated with twice the effort and another seed. Of their 50 lowest barriers, 37 stayed within 0.05 eV. The rest moved by a median of 24%, and three several-fold, mostly as the defect began in another form. At the full cutoff and with opposite finite differences, 12 hops' r²SCAN prefactors moved by 0.08 of a decade (root mean square; 20%), but the harmonic approximation itself wasn't tested. Converged again in cells eight times as large, in r²SCAN at the lower cutoff, 61 barriers moved by 0.10 eV (root mean square; 12% of their mean), and most where the defect rearranges the film widely. Nine more had saddles whose filled level lay over r²SCAN's conduction edge or within 0.3 eV of it, and at least four of those ionised. Even with their electrons kept at the defect, the nine fell by 25% on average (17% in HSE06 at those structures), and two by over 75%. At the same structures, 31 r²SCAN barriers differed in VASP by 0.05 eV (root mean square; 6%). Against the RPA at the same structures, 36 barriers of defects with H were on average 12% lower in r²SCAN, and 7 to 8% in HSE06 and DD-PBE0, while HISS's scattered by 12%. For 24 of bare vacancies, the root mean square difference was 5% in HSE06 and DD-PBE0, 10% in r²SCAN and 14% in HISS. ", "lab_check": "We found no measured barrier or rate that is known to be this defect's, so these values are unchecked. Models of films' anneals and transistors' drift that were built on like calculations have missed their tests against measurements.", "cell": {"atoms": "In54 Ga18 O108", "side_Å": 13.25, "film's_density_g/cm³": 6.51}, "site": "cell 8, site 112 (In3Ga), an O that was chosen at random, apart from its cell's others", "charges": [{"charge": "+2", "start": {"vacant_O_site_in_the_perfect_film,_which_isn't_the_chosen_one": {"its_metals_(and_how_many_O_each_has)": "In at 2.10 Å (6 O), In at 2.12 Å (5 O), Ga at 2.17 Å (5 O), In at 2.21 Å (7 O)", "Bader_charge_e": -1.31, "electron's_potential_energy_over_the_mean_at_O_eV": 0.28}}, "search": "28 relaxations at neighbouring places, 46 NEBs and 57 saddles, after pooling with another search in this cell", "hops": [{"hop": "the vacancy moves", "saddles_on_the_way": 4, "film's_change": {"furthest_move": "O by 1.83 Å", "move_over_0.5_Å": "16 O, 2 Ga and 4 In", "bonds_broken": "12 In–O and 3 Ga–O", "bonds_made": "13 In–O and 2 Ga–O"}, "saddle": {"its_unstable_mode_moves_most": "O", "moving_O's_metals": "In at 2.03 Å (6 O), In at 2.06 Å (6 O)", "atoms_within_3.5_Å_of_the_moving_O_xyz": "O 0.00 0.00 0.00; In 1.26 -1.34 -0.86; In -0.29 0.33 2.01; O -0.48 2.47 1.27; In 1.09 2.62 -0.16; O 0.54 -0.67 -2.71; O -2.43 0.76 -1.31; O -2.38 0.29 1.57; In -2.49 -1.49 0.44; In -0.89 0.92 -2.65; O 3.03 -0.59 0.14; In -2.44 2.06 0.30; O 0.47 2.42 -2.08; O -0.76 -1.66 2.67; O 1.71 0.06 2.78", "imaginary_wavenumber_cm⁻¹": 143}, "end": {"metals_about_the_emptied_site": "In3Ga"}, "end_over_the_start_eV": {"r²SCAN": 0.48, "HSE06": 0.47, "DD-PBE0": 0.46, "HISS": 0.42, "HSE06, relaxed": 0.47}, "barrier_eV": {"r²SCAN": 0.81, "HSE06": 0.8, "DD-PBE0": 0.79, "HISS": 0.72, "HSE06, relaxed": 0.8}, "barrier's_range_across_methods": {"eV": 0.09, "percent_of_their_mean": 12}, "zero-point_change_eV": 0.02, "rates": {"100 °C": {"prefactor_THz": 8.9, "log10_of_the_rate_per_second": {"r²SCAN": 2.0, "HSE06": 2.2, "DD-PBE0": 2.3, "HISS": 3.2, "HSE06, relaxed": 2.1}, "range_in_decades": 1.2}, "250 °C": {"prefactor_THz": 11.0, "log10_of_the_rate_per_second": {"r²SCAN": 5.2, "HSE06": 5.4, "DD-PBE0": 5.4, "HISS": 6.1, "HSE06, relaxed": 5.3}, "range_in_decades": 0.9}, "400 °C": {"prefactor_THz": 11.0, "log10_of_the_rate_per_second": {"r²SCAN": 7.0, "HSE06": 7.1, "DD-PBE0": 7.2, "HISS": 7.7, "HSE06, relaxed": 7.0}, "range_in_decades": 0.7}}}, {"hop": "the vacancy moves", "saddles_on_the_way": 4, "film's_change": {"furthest_move": "O by 1.84 Å", "move_over_0.5_Å": "13 O, 1 Ga and 4 In", "bonds_broken": "8 In–O and 1 Ga–O", "bonds_made": "10 In–O and 2 Ga–O"}, "saddle": {"its_unstable_mode_moves_most": "O", "moving_O's_metals": "Ga at 1.85 Å (5 O), In at 1.94 Å (4 O)", "atoms_within_3.5_Å_of_the_moving_O_xyz": "O 0.00 0.00 0.00; Ga 1.16 -1.24 0.75; In -1.05 1.20 -1.11; O -0.10 -1.34 2.20; O 0.98 -2.40 -0.70; In -2.17 -1.15 1.21; O -2.60 0.87 0.36; O 2.36 0.04 1.46; O -0.04 2.21 2.48; In 0.88 0.51 3.20", "imaginary_wavenumber_cm⁻¹": 144}, "end": {"metals_about_the_emptied_site": "In2Ga"}, "end_over_the_start_eV": {"r²SCAN": 0.94, "HSE06": 0.93, "DD-PBE0": 0.93, "HISS": 0.86, "HSE06, relaxed": 0.93}, "barrier_eV": {"r²SCAN": 1.13, "HSE06": 1.14, "DD-PBE0": 1.13, "HISS": 1.06, "HSE06, relaxed": 1.14}, "barrier's_range_across_methods": {"eV": 0.08, "percent_of_their_mean": 7}, "zero-point_change_eV": 0.01, "rates": {"100 °C": {"prefactor_THz": 24.0, "log10_of_the_rate_per_second": {"r²SCAN": -1.9, "HSE06": -2.0, "DD-PBE0": -1.9, "HISS": -0.9, "HSE06, relaxed": -2.0}, "range_in_decades": 1.0}, "250 °C": {"prefactor_THz": 30.0, "log10_of_the_rate_per_second": {"r²SCAN": 2.6, "HSE06": 2.5, "DD-PBE0": 2.6, "HISS": 3.3, "HSE06, relaxed": 2.5}, "range_in_decades": 0.7}, "400 °C": {"prefactor_THz": 33.0, "log10_of_the_rate_per_second": {"r²SCAN": 5.0, "HSE06": 5.0, "DD-PBE0": 5.1, "HISS": 5.6, "HSE06, relaxed": 5.0}, "range_in_decades": 0.6}}}, {"hop": "the vacancy moves", "saddles_on_the_way": 4, "film's_change": {"furthest_move": "O by 1.88 Å", "move_over_0.5_Å": "10 O, 2 Ga and 4 In", "bonds_broken": "8 In–O and 3 Ga–O", "bonds_made": "12 In–O and 2 Ga–O"}, "saddle": {"its_unstable_mode_moves_most": "O", "moving_O's_metals": "In at 2.03 Å (6 O), In at 2.07 Å (6 O), In at 2.57 Å (5 O)", "atoms_within_3.5_Å_of_the_moving_O_xyz": "O 0.00 0.00 0.00; In 0.29 -1.77 0.95; In -1.74 0.70 -0.89; Ga 1.26 -0.06 -2.15; In 0.30 2.15 1.38; O -0.78 2.53 -0.27; O 2.55 0.15 -0.85; O -0.38 0.51 -2.81; O 2.04 -1.04 2.03; O -3.19 0.22 0.58; O -1.20 -1.74 2.51; O 1.93 -2.72 -0.35", "imaginary_wavenumber_cm⁻¹": 155}, "end": {"metals_about_the_emptied_site": "In3Ga"}, "end_over_the_start_eV": {"r²SCAN": 0.98, "HSE06": 1.03, "DD-PBE0": 1.03, "HISS": 1.06, "HSE06, relaxed": 1.02}, "barrier_eV": {"r²SCAN": 1.19, "HSE06": 1.27, "DD-PBE0": 1.27, "HISS": 1.35, "HSE06, relaxed": 1.27}, "barrier's_range_across_methods": {"eV": 0.16, "percent_of_their_mean": 13}, "zero-point_change_eV": -0.04, "rates": {"100 °C": {"prefactor_THz": 400.0, "log10_of_the_rate_per_second": {"r²SCAN": -1.4, "HSE06": -2.6, "DD-PBE0": -2.6, "HISS": -3.6, "HSE06, relaxed": -2.5}, "range_in_decades": 2.2}, "250 °C": {"prefactor_THz": 390.0, "log10_of_the_rate_per_second": {"r²SCAN": 3.2, "HSE06": 2.4, "DD-PBE0": 2.3, "HISS": 1.6, "HSE06, relaxed": 2.4}, "range_in_decades": 1.5}, "400 °C": {"prefactor_THz": 390.0, "log10_of_the_rate_per_second": {"r²SCAN": 5.7, "HSE06": 5.1, "DD-PBE0": 5.1, "HISS": 4.5, "HSE06, relaxed": 5.1}, "range_in_decades": 1.2}}}]}, {"charge": "0", "start": {"vacant_O_site_in_the_perfect_film": {"its_metals_(and_how_many_O_each_has)": "Ga at 1.92 Å (5 O), In at 2.11 Å (6 O), In at 2.16 Å (5 O), In at 2.49 Å (6 O)", "Bader_charge_e": -1.3, "electron's_potential_energy_over_the_mean_at_O_eV": -0.34}, "trapped_electrons": {"of_the_highest_filled_level": "In with 4 O has 25% (and gains 0.78 e), In with 4 O has 12% (and gains 0.36 e)", "closest_of_those_metals": "In–In at 3.01 Å, against 3.70 in the perfect film"}}, "search": "14 relaxations at neighbouring places, 12 NEBs and 13 saddles", "ionising": "It can give electrons to the conduction band. In r²SCAN the lowest such way found has its top 0.67 eV over the start. That is only an upper bound, and has no rate, since the band lies well over its true edge at this k-point.", "hops": "None with a converged saddle and its electrons trapped all the way was found within about 3.5 eV, which doesn't show that there is none."}], "note_on_the_runs": "A run of rough relaxations has up to four, with the time of all and the steps of the longest.", "run_times": ["rough r²SCAN relaxations of a search, in our DFT code, 12 runs (179 atoms): 88 to 827 s each on 8 vCPUs (AMD EPYC, Intel Xeon).", "rough r²SCAN bands, with their saddles and descents, in our DFT code, 58 runs (179 atoms): 128 to 3,284 s each on 8 vCPUs (AMD EPYC, AMD EPYC 9755, Intel Xeon).", "rough r²SCAN relaxations of a search, in our DFT code, 4 runs (179 atoms): 148 to 685 s each on 4 vCPUs (AMD EPYC).", "a rough r²SCAN saddle and its descents, in our DFT code, 3 runs (179 atoms): 218 to 269 s each on 4 vCPUs (AMD EPYC).", "r²SCAN saddle search and single point, in our DFT code, 4 runs (179 atoms): 229 to 535 s each on 8 vCPUs (AMD EPYC, Intel Xeon).", "single points in HSE06, DD-PBE0, HISS, with the search for lower states, in our DFT code, 6 runs (179 atoms): 39 to 56 s each on one H100.", "HSE06 saddle search and single point, in our DFT code, 3 runs (179 atoms): 32 to 40 s each on one H100.", "r²SCAN relaxation and single point, in our DFT code, 3 runs (179 atoms): 215 to 275 s each on 8 vCPUs (AMD EPYC).", "HSE06 relaxation and single point, in our DFT code, 3 runs (179 atoms): 25 to 30 s each on one H100.", "the whole cell's rough r²SCAN force constants, by finite differences, in our DFT code, 4 runs (179 atoms): 195 to 265 s each on one H100."]}